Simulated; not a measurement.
{"series": "Thermal ALD from Cu(acac)2 and AlCl3 and then H2", "what_changes": "the film or its face", "about": "These values are gathered from the members' own records, and the series may have further members that aren't given here. A pair of members is compared in the methods that have both. The methods disagree on it if two put it in opposite orders, each by more than any stated margin, and it's otherwise too close to tell if one is within that margin. Signs are counted likewise. A percentage is null where the mean size is within the margin. Agreement between methods doesn't show that they're right.", "quantities": [{"quantity": "the lowest temperature at which the precursor by itself goes on depositing its metal, or a carbide, nitride, oxide or phosphide of it, in K", "methods_and_checks": ["Our own mean-field simulations of thermal ALD on one face of the film, every 25 °C from 50 to 650 °C, with rate constants from plane-wave DFT: rev-vdW-DF2's structures and vibrations, and each functional's single points. Doses are 10 Pa of the precursor for 2 s and 100 Pa of each co-reactant for 10 s. optB88-vdW is close kin to rev-vdW-DF2, and RPBE has no dispersion, which can give a molecule a false barrier to landing. The model has only the film's own surface and buries free carbon only where a quantity says so, so it can miss the decomposition that ends a real window. It assumes that by-products never return, so that an uphill cycle can run, that a dose of Si or B limits itself, and that just one layer of a compound film can react in a cycle, and mixes freely. It also assumes that H and a co-reactant's own species don't crowd the precursor's, though in DFT's layers they do. Many windows rest on that, so a note gives rev-vdW-DF2's value with shared crowding where it differs. Each cycle has its own list of steps, whose choice can change a carbon-bearing precursor's growth hundreds of times, and decide whether there is any. A full layer can jam, since a step's products need their whole size in it, which can give a false lack of growth. Growth can be very sensitive to those sizes: making one residue 7% smaller cut one cycle's a hundredfold, and giving fragments that differ only in H their own sizes, in place of one, moved some onsets by over 200 K, in several functionals alike. Growth counts as the film's where it's near its composition, the precursor doesn't go on depositing with its residues, and no one foreign solid stays favoured, with over one atom a nm² of its foreign elements on the face, through all the doses (in unlimited growth, the precursor's) of the last cycle, or of most of the last ones where they swing. One usually is after some dose, so a real film may be impure. Growth doesn't count as self-limited where a longer dose of the precursor, or of a co-reactant with Al or Zn, was found to raise the deposit steeply, to several layers. All four functionals put every checked deposition from a halide, a carbonyl or RuO4 too far uphill, by about half of its enthalpy's mean size, so a lack of growth, or etching, may be false even where they agree. This model missed our pass mark against published processes (70% of each outcome right, and temperatures within 50 K, better than guessing their median and 75% in order). So did an earlier version, whose cases guided its changes. It ran at its own doses, on flat faces, and is fitted to no case, but wasn't built blind to any. Growth counted, self-limited or not, at any temperature that the paper tried, unless one foreign solid stayed favoured. The figures are rev-vdW-DF2's. Its new cases are too few for a pass. Of 6 processes that grew the metal, it grew it in 3, but all of those are just old cases with one more dose. In 6 that grew an oxide or a nitride, it grew no metal, but nothing else either. For 7 precursors, its temperatures of decomposition were a mean 219 K from the published ones (42% of the absolute temperature; +162 K with its sign), or 120 K (23%; +40 K) if their carbon can become graphite, against 85 K for guessing their median. Many of the published ones are only upper bounds, and one is disputed. On the old cases, which are no test of the changes, it grew the metal in 19 of the 24 that did (RPBE in 4, and rev-vdW-DF2 in 2 if every adsorbate crowds every other), and wrongly in 3 of the 11 that didn't. It was off by 78 K (16%; +58 K) in 18 lowest reported temperatures of growth, against 47 K for guessing, and by 267 K (50%; +255 K) in 8 of decomposition, or 126 K (24%; +37 K) with graphite, against 86 K. Temperatures outside 50 to 650 °C count as those ends, and without graphite 9 of the 15 precursors didn't decompose below 650 °C. Most of the processes that grew the metal burn the ligands of Ru, Rh or Ir, and none confirms the model's growth from a chloride, or of a silicide or an aluminide. The model also missed our pass mark on published processes for Co, Cu, Ni, Pt, W and four nitrides, with no silicide or aluminide among them. They were listed beforehand, but the model was then changed after runs on closely related cycles, and a few weren't calculated. In rev-vdW-DF2 it grew the metal in 13 of 15 that did (7 if every adsorbate crowds every other, and 4 in RPBE), though two of those were only a Cu precursor's own decomposition. The count stayed at 13 until more of nitrogen's steps were added, which made it 14, but that came after these results had been seen, so the gain is no test. It grew the metal in just 2 of 12 more that had been set aside as poorer tests. It grew a conducting nitride in 2 of 10 that did, and only from 450 °C. Of 28 that gave an oxide, another nitride or nothing, it wrongly grew the conductor in 11 (4 with that crowding), and nothing in 14. With O₂ or O₃ as the only co-reactant, all 12 processes of Co, Cu, Ni and W really gave oxides, but it gave the metal in 7. It was off by a mean 122 K (23% of the absolute temperature; +89 K with its sign) in 11 lowest reported temperatures of growth, most of all on the nitrides, against 79 K for guessing their median. In 11 temperatures of decomposition, many only bounds and none on Cu or Ni, it was off by 264 K (51%; +264 K), or 135 K (26%; +84 K) with graphite, against 66 K. Those figures count as 650 °C the 2 that didn't grow below that, and the 7 that didn't decompose (1 with graphite)."], "members": [{"member": "η₂-CuAl(001)", "note": "No temperature can be given in rev-vdW-DF2, r²SCAN+rVV10 and optB88-vdW. Any metal from the precursor by itself grows at this compound face's rates, though it would soon cover the face, so such growth may be false. As the precursor lands, a ligand already lets go of much of its hold on the metal, so its binding includes that, and its first barriers aren't those of the whole molecule. Whether a search finds such a form is partly chance, and can make similar precursors' binding differ by over 2 eV. The precursor's carbon has no sink in the model's main runs, so any that stays shuts the face, and limits the growth by assumption. A lack of deposition by the precursor alone, or a window's upper end, is therefore no sign that it's stable. In the other limit, if its carbon can also become graphite with no barrier, which may be too easy, the precursor alone still stops up to 650 °C in rev-vdW-DF2. Other residues, or fragments that don't reach bare C, can still shut the face, so that is no sign of stability either. Near or below the simulated amounts of O*, DFT's layers rebuild the face or react, so their saturation is unsure, and a real face may go on reacting.", "RPBE": 923.0}, {"member": "θ-CuAl₂(001)", "note": "No temperature can be given in rev-vdW-DF2, r²SCAN+rVV10, optB88-vdW and RPBE. As the precursor lands, a ligand already lets go of much of its hold on the metal, so its binding includes that, and its first barriers aren't those of the whole molecule. Whether a search finds such a form is partly chance, and can make similar precursors' binding differ by over 2 eV. The precursor's carbon has no sink in the model's main runs, so any that stays shuts the face, and limits the growth by assumption. A lack of deposition by the precursor alone, or a window's upper end, is therefore no sign that it's stable. In the other limit, if its carbon can also become graphite with no barrier, which may be too easy, the precursor alone still stops up to 650 °C in rev-vdW-DF2. Other residues, or fragments that don't reach bare C, can still shut the face, so that is no sign of stability either. Near or below the simulated amounts of Cu* and O*, DFT's layers rebuild the face or react, so their saturation is unsure, and a real face may go on reacting."}, {"member": "θ-CuAl₂(101)", "note": "No temperature can be given in r²SCAN+rVV10. With shared crowding, none. Any metal from the precursor by itself grows at this compound face's rates, though it would soon cover the face, so such growth may be false. As the precursor lands, a ligand already lets go of much of its hold on the metal, so its binding includes that, and its first barriers aren't those of the whole molecule. Whether a search finds such a form is partly chance, and can make similar precursors' binding differ by over 2 eV. The precursor's carbon has no sink in the model's main runs, so any that stays shuts the face, and limits the growth by assumption. A lack of deposition by the precursor alone, or a window's upper end, is therefore no sign that it's stable. In the other limit, if its carbon can also become graphite with no barrier, which may be too easy, the precursor alone still stops up to 650 °C in rev-vdW-DF2. Other residues, or fragments that don't reach bare C, can still shut the face, so that is no sign of stability either. Near or below the simulated amounts of Cu*, C* and O*, DFT's layers rebuild the face or react, so their saturation is unsure, and a real face may go on reacting.", "rev-vdW-DF2": 873.0, "optB88-vdW": 898.0, "RPBE": 873.0}]}, {"quantity": "the lowest temperature at which one dose of the precursor by itself leaves a C atom a nm² in broken ligands, in K", "methods_and_checks": ["Our own mean-field simulations of thermal ALD on one face of the film, every 25 °C from 50 to 650 °C, with rate constants from plane-wave DFT: rev-vdW-DF2's structures and vibrations, and each functional's single points. Doses are 10 Pa of the precursor for 2 s and 100 Pa of each co-reactant for 10 s. optB88-vdW is close kin to rev-vdW-DF2, and RPBE has no dispersion, which can give a molecule a false barrier to landing. The model has only the film's own surface and buries free carbon only where a quantity says so, so it can miss the decomposition that ends a real window. It assumes that by-products never return, so that an uphill cycle can run, that a dose of Si or B limits itself, and that just one layer of a compound film can react in a cycle, and mixes freely. It also assumes that H and a co-reactant's own species don't crowd the precursor's, though in DFT's layers they do. Many windows rest on that, so a note gives rev-vdW-DF2's value with shared crowding where it differs. Each cycle has its own list of steps, whose choice can change a carbon-bearing precursor's growth hundreds of times, and decide whether there is any. A full layer can jam, since a step's products need their whole size in it, which can give a false lack of growth. Growth can be very sensitive to those sizes: making one residue 7% smaller cut one cycle's a hundredfold, and giving fragments that differ only in H their own sizes, in place of one, moved some onsets by over 200 K, in several functionals alike. Growth counts as the film's where it's near its composition, the precursor doesn't go on depositing with its residues, and no one foreign solid stays favoured, with over one atom a nm² of its foreign elements on the face, through all the doses (in unlimited growth, the precursor's) of the last cycle, or of most of the last ones where they swing. One usually is after some dose, so a real film may be impure. Growth doesn't count as self-limited where a longer dose of the precursor, or of a co-reactant with Al or Zn, was found to raise the deposit steeply, to several layers. All four functionals put every checked deposition from a halide, a carbonyl or RuO4 too far uphill, by about half of its enthalpy's mean size, so a lack of growth, or etching, may be false even where they agree. This model missed our pass mark against published processes (70% of each outcome right, and temperatures within 50 K, better than guessing their median and 75% in order). So did an earlier version, whose cases guided its changes. It ran at its own doses, on flat faces, and is fitted to no case, but wasn't built blind to any. Growth counted, self-limited or not, at any temperature that the paper tried, unless one foreign solid stayed favoured. The figures are rev-vdW-DF2's. Its new cases are too few for a pass. Of 6 processes that grew the metal, it grew it in 3, but all of those are just old cases with one more dose. In 6 that grew an oxide or a nitride, it grew no metal, but nothing else either. For 7 precursors, its temperatures of decomposition were a mean 219 K from the published ones (42% of the absolute temperature; +162 K with its sign), or 120 K (23%; +40 K) if their carbon can become graphite, against 85 K for guessing their median. Many of the published ones are only upper bounds, and one is disputed. On the old cases, which are no test of the changes, it grew the metal in 19 of the 24 that did (RPBE in 4, and rev-vdW-DF2 in 2 if every adsorbate crowds every other), and wrongly in 3 of the 11 that didn't. It was off by 78 K (16%; +58 K) in 18 lowest reported temperatures of growth, against 47 K for guessing, and by 267 K (50%; +255 K) in 8 of decomposition, or 126 K (24%; +37 K) with graphite, against 86 K. Temperatures outside 50 to 650 °C count as those ends, and without graphite 9 of the 15 precursors didn't decompose below 650 °C. Most of the processes that grew the metal burn the ligands of Ru, Rh or Ir, and none confirms the model's growth from a chloride, or of a silicide or an aluminide. The model also missed our pass mark on published processes for Co, Cu, Ni, Pt, W and four nitrides, with no silicide or aluminide among them. They were listed beforehand, but the model was then changed after runs on closely related cycles, and a few weren't calculated. In rev-vdW-DF2 it grew the metal in 13 of 15 that did (7 if every adsorbate crowds every other, and 4 in RPBE), though two of those were only a Cu precursor's own decomposition. The count stayed at 13 until more of nitrogen's steps were added, which made it 14, but that came after these results had been seen, so the gain is no test. It grew the metal in just 2 of 12 more that had been set aside as poorer tests. It grew a conducting nitride in 2 of 10 that did, and only from 450 °C. Of 28 that gave an oxide, another nitride or nothing, it wrongly grew the conductor in 11 (4 with that crowding), and nothing in 14. With O₂ or O₃ as the only co-reactant, all 12 processes of Co, Cu, Ni and W really gave oxides, but it gave the metal in 7. It was off by a mean 122 K (23% of the absolute temperature; +89 K with its sign) in 11 lowest reported temperatures of growth, most of all on the nitrides, against 79 K for guessing their median. In 11 temperatures of decomposition, many only bounds and none on Cu or Ni, it was off by 264 K (51%; +264 K), or 135 K (26%; +84 K) with graphite, against 66 K. Those figures count as 650 °C the 2 that didn't grow below that, and the 7 that didn't decompose (1 with graphite)."], "members": [{"member": "η₂-CuAl(001)", "note": "Perhaps lower in rev-vdW-DF2, r²SCAN+rVV10, optB88-vdW and RPBE. Any metal from the precursor by itself grows at this compound face's rates, though it would soon cover the face, so such growth may be false. As the precursor lands, a ligand already lets go of much of its hold on the metal, so its binding includes that, and its first barriers aren't those of the whole molecule. Whether a search finds such a form is partly chance, and can make similar precursors' binding differ by over 2 eV. The precursor's carbon has no sink in the model's main runs, so any that stays shuts the face, and limits the growth by assumption. A lack of deposition by the precursor alone, or a window's upper end, is therefore no sign that it's stable. In the other limit, if its carbon can also become graphite with no barrier, which may be too easy, the precursor alone still stops up to 650 °C in rev-vdW-DF2. Other residues, or fragments that don't reach bare C, can still shut the face, so that is no sign of stability either. Near or below the simulated amounts of O*, DFT's layers rebuild the face or react, so their saturation is unsure, and a real face may go on reacting.", "rev-vdW-DF2": 323.0, "r²SCAN+rVV10": 323.0, "optB88-vdW": 323.0, "RPBE": 323.0}, {"member": "θ-CuAl₂(001)", "note": "Perhaps lower in rev-vdW-DF2, r²SCAN+rVV10, optB88-vdW and RPBE. As the precursor lands, a ligand already lets go of much of its hold on the metal, so its binding includes that, and its first barriers aren't those of the whole molecule. Whether a search finds such a form is partly chance, and can make similar precursors' binding differ by over 2 eV. The precursor's carbon has no sink in the model's main runs, so any that stays shuts the face, and limits the growth by assumption. A lack of deposition by the precursor alone, or a window's upper end, is therefore no sign that it's stable. In the other limit, if its carbon can also become graphite with no barrier, which may be too easy, the precursor alone still stops up to 650 °C in rev-vdW-DF2. Other residues, or fragments that don't reach bare C, can still shut the face, so that is no sign of stability either. Near or below the simulated amounts of Cu* and O*, DFT's layers rebuild the face or react, so their saturation is unsure, and a real face may go on reacting.", "rev-vdW-DF2": 323.0, "r²SCAN+rVV10": 323.0, "optB88-vdW": 323.0, "RPBE": 323.0}, {"member": "θ-CuAl₂(101)", "note": "Perhaps lower in rev-vdW-DF2, r²SCAN+rVV10 and optB88-vdW. Any metal from the precursor by itself grows at this compound face's rates, though it would soon cover the face, so such growth may be false. As the precursor lands, a ligand already lets go of much of its hold on the metal, so its binding includes that, and its first barriers aren't those of the whole molecule. Whether a search finds such a form is partly chance, and can make similar precursors' binding differ by over 2 eV. The precursor's carbon has no sink in the model's main runs, so any that stays shuts the face, and limits the growth by assumption. A lack of deposition by the precursor alone, or a window's upper end, is therefore no sign that it's stable. In the other limit, if its carbon can also become graphite with no barrier, which may be too easy, the precursor alone still stops up to 650 °C in rev-vdW-DF2. Other residues, or fragments that don't reach bare C, can still shut the face, so that is no sign of stability either. Near or below the simulated amounts of Cu*, C* and O*, DFT's layers rebuild the face or react, so their saturation is unsure, and a real face may go on reacting.", "rev-vdW-DF2": 323.0, "r²SCAN+rVV10": 323.0, "optB88-vdW": 323.0, "RPBE": 373.0}], "agreement": {"margin": 25.0, "all methods but RPBE": {"on_each_member's_sign": {"agree": 3, "disagree": 0}, "on_each_pair's_order": {"agree": 0, "disagree": 0, "too_close_to_tell": 3}}, "all methods": {"on_each_member's_sign": {"agree": 3, "disagree": 0}, "on_each_pair's_order": {"agree": 0, "disagree": 0, "too_close_to_tell": 3}}, "r²SCAN+rVV10 against rev-vdW-DF2": {"on_each_member's_sign": {"agree": 3, "disagree": 0}, "on_each_pair's_order": {"agree": 0, "disagree": 0, "too_close_to_tell": 3}, "mean_difference": 0.0, "mean_absolute_difference_as_percent_of_the_mean_size": 0.0, "mean_absolute_difference_in_changes_between_members_as_percent_of_their_mean_size": null}, "optB88-vdW against rev-vdW-DF2": {"on_each_member's_sign": {"agree": 3, "disagree": 0}, "on_each_pair's_order": {"agree": 0, "disagree": 0, "too_close_to_tell": 3}, "mean_difference": 0.0, "mean_absolute_difference_as_percent_of_the_mean_size": 0.0, "mean_absolute_difference_in_changes_between_members_as_percent_of_their_mean_size": null}, "RPBE against rev-vdW-DF2": {"on_each_member's_sign": {"agree": 3, "disagree": 0}, "on_each_pair's_order": {"agree": 0, "disagree": 0, "too_close_to_tell": 3}, "mean_difference": 16.7, "mean_absolute_difference_as_percent_of_the_mean_size": 5.2, "mean_absolute_difference_in_changes_between_members_as_percent_of_their_mean_size": null}}}, {"quantity": "the width of the film's window of self-limited growth up to 400 °C, in K (25 for each temperature in it)", "methods_and_checks": ["Our own mean-field simulations of thermal ALD on one face of the film, every 25 °C from 50 to 650 °C, with rate constants from plane-wave DFT: rev-vdW-DF2's structures and vibrations, and each functional's single points. Doses are 10 Pa of the precursor for 2 s and 100 Pa of each co-reactant for 10 s. optB88-vdW is close kin to rev-vdW-DF2, and RPBE has no dispersion, which can give a molecule a false barrier to landing. The model has only the film's own surface and buries free carbon only where a quantity says so, so it can miss the decomposition that ends a real window. It assumes that by-products never return, so that an uphill cycle can run, that a dose of Si or B limits itself, and that just one layer of a compound film can react in a cycle, and mixes freely. It also assumes that H and a co-reactant's own species don't crowd the precursor's, though in DFT's layers they do. Many windows rest on that, so a note gives rev-vdW-DF2's value with shared crowding where it differs. Each cycle has its own list of steps, whose choice can change a carbon-bearing precursor's growth hundreds of times, and decide whether there is any. A full layer can jam, since a step's products need their whole size in it, which can give a false lack of growth. Growth can be very sensitive to those sizes: making one residue 7% smaller cut one cycle's a hundredfold, and giving fragments that differ only in H their own sizes, in place of one, moved some onsets by over 200 K, in several functionals alike. Growth counts as the film's where it's near its composition, the precursor doesn't go on depositing with its residues, and no one foreign solid stays favoured, with over one atom a nm² of its foreign elements on the face, through all the doses (in unlimited growth, the precursor's) of the last cycle, or of most of the last ones where they swing. One usually is after some dose, so a real film may be impure. Growth doesn't count as self-limited where a longer dose of the precursor, or of a co-reactant with Al or Zn, was found to raise the deposit steeply, to several layers. All four functionals put every checked deposition from a halide, a carbonyl or RuO4 too far uphill, by about half of its enthalpy's mean size, so a lack of growth, or etching, may be false even where they agree. This model missed our pass mark against published processes (70% of each outcome right, and temperatures within 50 K, better than guessing their median and 75% in order). So did an earlier version, whose cases guided its changes. It ran at its own doses, on flat faces, and is fitted to no case, but wasn't built blind to any. Growth counted, self-limited or not, at any temperature that the paper tried, unless one foreign solid stayed favoured. The figures are rev-vdW-DF2's. Its new cases are too few for a pass. Of 6 processes that grew the metal, it grew it in 3, but all of those are just old cases with one more dose. In 6 that grew an oxide or a nitride, it grew no metal, but nothing else either. For 7 precursors, its temperatures of decomposition were a mean 219 K from the published ones (42% of the absolute temperature; +162 K with its sign), or 120 K (23%; +40 K) if their carbon can become graphite, against 85 K for guessing their median. Many of the published ones are only upper bounds, and one is disputed. On the old cases, which are no test of the changes, it grew the metal in 19 of the 24 that did (RPBE in 4, and rev-vdW-DF2 in 2 if every adsorbate crowds every other), and wrongly in 3 of the 11 that didn't. It was off by 78 K (16%; +58 K) in 18 lowest reported temperatures of growth, against 47 K for guessing, and by 267 K (50%; +255 K) in 8 of decomposition, or 126 K (24%; +37 K) with graphite, against 86 K. Temperatures outside 50 to 650 °C count as those ends, and without graphite 9 of the 15 precursors didn't decompose below 650 °C. Most of the processes that grew the metal burn the ligands of Ru, Rh or Ir, and none confirms the model's growth from a chloride, or of a silicide or an aluminide. The model also missed our pass mark on published processes for Co, Cu, Ni, Pt, W and four nitrides, with no silicide or aluminide among them. They were listed beforehand, but the model was then changed after runs on closely related cycles, and a few weren't calculated. In rev-vdW-DF2 it grew the metal in 13 of 15 that did (7 if every adsorbate crowds every other, and 4 in RPBE), though two of those were only a Cu precursor's own decomposition. The count stayed at 13 until more of nitrogen's steps were added, which made it 14, but that came after these results had been seen, so the gain is no test. It grew the metal in just 2 of 12 more that had been set aside as poorer tests. It grew a conducting nitride in 2 of 10 that did, and only from 450 °C. Of 28 that gave an oxide, another nitride or nothing, it wrongly grew the conductor in 11 (4 with that crowding), and nothing in 14. With O₂ or O₃ as the only co-reactant, all 12 processes of Co, Cu, Ni and W really gave oxides, but it gave the metal in 7. It was off by a mean 122 K (23% of the absolute temperature; +89 K with its sign) in 11 lowest reported temperatures of growth, most of all on the nitrides, against 79 K for guessing their median. In 11 temperatures of decomposition, many only bounds and none on Cu or Ni, it was off by 264 K (51%; +264 K), or 135 K (26%; +84 K) with graphite, against 66 K. Those figures count as 650 °C the 2 that didn't grow below that, and the 7 that didn't decompose (1 with graphite)."], "members": [{"member": "η₂-CuAl(001)", "note": "Any metal from the precursor by itself grows at this compound face's rates, though it would soon cover the face, so such growth may be false. As the precursor lands, a ligand already lets go of much of its hold on the metal, so its binding includes that, and its first barriers aren't those of the whole molecule. Whether a search finds such a form is partly chance, and can make similar precursors' binding differ by over 2 eV. The precursor's carbon has no sink in the model's main runs, so any that stays shuts the face, and limits the growth by assumption. A lack of deposition by the precursor alone, or a window's upper end, is therefore no sign that it's stable. In the other limit, if its carbon can also become graphite with no barrier, which may be too easy, the precursor alone still stops up to 650 °C in rev-vdW-DF2. Other residues, or fragments that don't reach bare C, can still shut the face, so that is no sign of stability either. Near or below the simulated amounts of O*, DFT's layers rebuild the face or react, so their saturation is unsure, and a real face may go on reacting.", "rev-vdW-DF2": 0.0, "r²SCAN+rVV10": 0.0, "optB88-vdW": 0.0, "RPBE": 0.0}, {"member": "θ-CuAl₂(001)", "note": "As the precursor lands, a ligand already lets go of much of its hold on the metal, so its binding includes that, and its first barriers aren't those of the whole molecule. Whether a search finds such a form is partly chance, and can make similar precursors' binding differ by over 2 eV. The precursor's carbon has no sink in the model's main runs, so any that stays shuts the face, and limits the growth by assumption. A lack of deposition by the precursor alone, or a window's upper end, is therefore no sign that it's stable. In the other limit, if its carbon can also become graphite with no barrier, which may be too easy, the precursor alone still stops up to 650 °C in rev-vdW-DF2. Other residues, or fragments that don't reach bare C, can still shut the face, so that is no sign of stability either. Near or below the simulated amounts of Cu* and O*, DFT's layers rebuild the face or react, so their saturation is unsure, and a real face may go on reacting.", "rev-vdW-DF2": 0.0, "r²SCAN+rVV10": 0.0, "optB88-vdW": 0.0, "RPBE": 0.0}, {"member": "θ-CuAl₂(101)", "note": "Any metal from the precursor by itself grows at this compound face's rates, though it would soon cover the face, so such growth may be false. As the precursor lands, a ligand already lets go of much of its hold on the metal, so its binding includes that, and its first barriers aren't those of the whole molecule. Whether a search finds such a form is partly chance, and can make similar precursors' binding differ by over 2 eV. The precursor's carbon has no sink in the model's main runs, so any that stays shuts the face, and limits the growth by assumption. A lack of deposition by the precursor alone, or a window's upper end, is therefore no sign that it's stable. In the other limit, if its carbon can also become graphite with no barrier, which may be too easy, the precursor alone still stops up to 650 °C in rev-vdW-DF2. Other residues, or fragments that don't reach bare C, can still shut the face, so that is no sign of stability either. No calculated solid limits how fast AlHCl2 can leave, so that volatility is assumed. Near or below the simulated amounts of Cu*, C*, Cl* and O*, DFT's layers rebuild the face or react, so their saturation is unsure, and a real face may go on reacting.", "rev-vdW-DF2": 0.0, "r²SCAN+rVV10": 0.0, "optB88-vdW": 0.0, "RPBE": 0.0}], "agreement": {"margin": 25.0, "all methods but RPBE": {"on_each_member's_sign": {"agree": 0, "disagree": 0, "too_close_to_tell": 3}, "on_each_pair's_order": {"agree": 0, "disagree": 0, "too_close_to_tell": 3}}, "all methods": {"on_each_member's_sign": {"agree": 0, "disagree": 0, "too_close_to_tell": 3}, "on_each_pair's_order": {"agree": 0, "disagree": 0, "too_close_to_tell": 3}}, "r²SCAN+rVV10 against rev-vdW-DF2": {"on_each_member's_sign": {"agree": 0, "disagree": 0, "too_close_to_tell": 3}, "on_each_pair's_order": {"agree": 0, "disagree": 0, "too_close_to_tell": 3}, "mean_difference": 0.0, "mean_absolute_difference_as_percent_of_the_mean_size": null, "mean_absolute_difference_in_changes_between_members_as_percent_of_their_mean_size": null}, "optB88-vdW against rev-vdW-DF2": {"on_each_member's_sign": {"agree": 0, "disagree": 0, "too_close_to_tell": 3}, "on_each_pair's_order": {"agree": 0, "disagree": 0, "too_close_to_tell": 3}, "mean_difference": 0.0, "mean_absolute_difference_as_percent_of_the_mean_size": null, "mean_absolute_difference_in_changes_between_members_as_percent_of_their_mean_size": null}, "RPBE against rev-vdW-DF2": {"on_each_member's_sign": {"agree": 0, "disagree": 0, "too_close_to_tell": 3}, "on_each_pair's_order": {"agree": 0, "disagree": 0, "too_close_to_tell": 3}, "mean_difference": 0.0, "mean_absolute_difference_as_percent_of_the_mean_size": null, "mean_absolute_difference_in_changes_between_members_as_percent_of_their_mean_size": null}}}]}